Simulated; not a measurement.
{"formula": "Ba2As2TeO9", "space_group": "P-1", "property": "Bader charges", "method": {"name": "r²SCAN, with Bader's analysis of the density", "program": "our DFT code", "known_error": "In our tests on over 100 crystals, our DFT code's and VASP's mean charges of an element differed by 0.01 e in the median, and by about 0.3 e at most, in perchlorates, where our DFT code's match a calculation with all the electrons."}, "notes": ["Sites are numbered by element in the order of the structure's list, and are given only where an element's atoms differ by 0.05 e or more.", "A Bader charge is not an oxidation state: in a salt it's usually smaller, and in an alloy it also counts how the atoms share the space.", "Our own script averages the atoms' charges, and gives any maximum of the density on a bond between two like atoms of a non-metal or metalloid to those atoms.", "The values leave out spin–orbit coupling.", "The remaining notes are on the crystal's structure and ground state.", "The gap in r²SCAN is typically 20 to 30% too narrow, by our tests."], "structure": {"cell": {"a": 7.175, "b": 7.499, "c": 9.146, "alpha": 77.16, "beta": 80.8, "gamma": 76.57}, "sites": [["Ba", "2i", 0.1126, 0.3818, 0.2388], ["Ba", "2i", 0.3691, 0.8032, 0.4171], ["As", "2i", 0.1393, 0.1203, 0.6448], ["As", "2i", 0.3736, 0.5158, 0.8154], ["Te", "2i", 0.357, 0.8912, 0.9547], ["O", "2i", 0.0499, 0.7028, 0.3456], ["O", "2i", 0.0728, 0.9142, 0.6722], ["O", "2i", 0.1817, 0.5233, 0.9424], ["O", "2i", 0.288, 0.1535, 0.4826], ["O", "2i", 0.2938, 0.1111, 0.779], ["O", "2i", 0.3319, 0.5139, 0.6416], ["O", "2i", 0.3809, 0.074, 0.0937], ["O", "2i", 0.4361, 0.6647, 0.1415], ["O", "2i", 0.4723, 0.7099, 0.8057]], "relaxed_in": "r²SCAN", "starting_structure": "a guess, made by putting other elements into another crystal's structure, and relaxing or resizing it with learned potentials"}, "values": {"mean_charges_e": {"Ba": 1.69, "As": 2.78, "Te": 2.45, "O": -1.27}, "charges_of_unlike_sites_e": {"O1": -1.28, "O2": -1.29, "O3": -1.25, "O4": -1.3, "O5": -1.26, "O6": -1.27, "O7": -1.22, "O8": -1.27, "O9": -1.25}, "mean_basin_volumes_Å3": {"Ba": 24.8, "As": 7.9, "Te": 19.0, "O": 16.2}}, "ground_state": {"method": "r²SCAN", "program": "our DFT code", "energy_above_hull_meV_per_atom": 0, "magnetic_order": "none"}, "run_times": {"this_property": ["Our DFT code, r²SCAN single point with Bader charges (28 atoms, 96 k-points): 28 s on 16 vCPUs (AMD EPYC)."]}}